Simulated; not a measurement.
{"formula": "La11Ru3C18", "space_group": "R-3", "property": "orbital make-up of the electronic states", "method": {"name": "r²SCAN, with Löwdin's projections of the states", "program": "our DFT code", "known_error": "In our tests on 61 crystals, our DFT code and VASP agreed within 0.05 eV on a centre and 1 point on a share nine times in ten, but another choice of orbitals often changes a share by 10 to 60% of itself, and typically moves a centre by 0.1 eV, or by 0.3 for an early metal's d and 0.7 for a metal's p."}, "notes": ["Our DFT code projects the states on free atoms' orbitals, made orthogonal by Löwdin's method, and our own script averages over energy, so counts and shares are approximate.", "A shell's centre is the mean energy of the middle 80% of its filled states, over all its element's atoms, and its marks are the means around their 10% and 90% points. Its count includes its share of the bonds, so a formally empty shell has one too.", "Energies are from the Fermi level, and states are counted down to −12 eV, or −17 for La 5d and C 2p. A shell may have gaps between its marks, so its centre is a mean and needn't be a level. Weight in a distant band can pull a mark far out, and the centre too.", "Densities of states are of both spins, and are converged to about 5%, except beside narrow peaks and in dips. Those at the Fermi level are averaged over about 0.1 eV, so beside a steep edge they take in its tail.", "The rest of the states lies in shells that aren't named, such as most elements' outer s, or in no orbital, as between the atoms. Most metals' empty p shells aren't projected on, so their neighbours' counts and shares take in part of that weight.", "The d shell of La is wide enough to take in part of the neighbours' states, so its weight in the filled states and at the Fermi level can be too high.", "The f shell of La is empty in the free atom, so its count is mixed in from other states, and its weight in the filled states and at the Fermi level depends much on the projection."], "structure": {"cell": {"a": 15.537, "c": 16.045}, "sites": [["La", "6c", 0, 0, 0.1408], ["La", "6c", 0, 0, 0.3547], ["La", "18f", 0.0866, 0.2364, 0.4194], ["La", "18f", 0.0922, 0.5184, 0.7466], ["La", "18f", 0.0885, 0.2387, 0.7509], ["Ru", "18f", 0.006, 0.3413, 0.9172], ["C", "18f", 0.0474, 0.2461, 0.5849], ["C", "18f", 0.051, 0.2358, 0.2491], ["C", "18f", 0.0538, 0.2503, 0.9165], ["C", "18f", 0.0622, 0.1561, 0.2479], ["C", "18f", 0.0828, 0.1834, 0.9168], ["C", "18f", 0.0805, 0.1828, 0.5852]], "relaxed_in": "r²SCAN", "starting_structure": "a guess, made by putting other elements into another crystal's structure, and relaxing or resizing it with learned potentials"}, "values": {"filled_shells": {"La 5d": {"electrons_per_atom": 1.8, "centre_eV": -3.35, "lower_mark_eV": -8.4, "upper_mark_eV": -0.7}, "La 4f": {"electrons_per_atom": 0.2, "centre_eV": -2.57, "lower_mark_eV": -6.0, "upper_mark_eV": -0.3}, "Ru 4d": {"electrons_per_atom": 7.0, "centre_eV": -3.59, "lower_mark_eV": -7.9, "upper_mark_eV": -1.8}, "C 2p": {"electrons_per_atom": 3.0, "centre_eV": -5.07, "lower_mark_eV": -9.9, "upper_mark_eV": -1.9}}, "states_at_the_fermi_level_per_eV_per_atom": 0.34, "mean_states_per_eV_per_atom_in_ranges_from_the_fermi_level": {"−1.5 to 0 eV": 0.22, "−0.3 to 0 eV": 0.31, "0 to 0.3 eV": 0.48, "0 to 1.5 eV": 0.78}, "shares_at_the_fermi_level_percent": {"La 5d": 56, "C 2p": 18, "La 4f": 11, "Ru 4d": 9, "the rest": 6}, "states_at_the_fermi_level_per_eV_per_atom_of_its_element": {"La 5d": 0.55, "La 4f": 0.11, "Ru 4d": 0.31, "C 2p": 0.11}}, "ground_state": {"method": "r²SCAN", "program": "our DFT code", "energy_above_hull_meV_per_atom": 0, "magnetic_order": "none"}, "notes_on_the_results": {"notes": ["Within 1.5 eV of the Fermi level the density of states, per eV and atom and averaged over about 0.1 eV, is highest (1.39) at the upper end of that range. Within 1.5 eV of the Fermi level it is lowest (0.006) at −0.50 eV."]}, "run_times": {"this_property": ["Our DFT code, r²SCAN single point with density of states (64 atoms, 4×4×4 k-mesh, 7×7×7 k-mesh for the density of states): 13 min on 16 vCPUs (Intel Xeon)."]}}